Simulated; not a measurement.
{"formula": "Sc5InGe2", "space_group": "I4/mcm", "property": "magnetic ground state among collinear orders", "method": {"name": "r²SCAN", "program": "dft", "known_error": "On metals with no moment on V to Ni or in an f shell in our tests, it told rightly whether a magnet has a net moment or is an antiferromagnet in 4 of 7, gave moments to 7 of 18 that have no magnetic order, and made weak magnets' moments several times too large. Its competing phases and elements may have used any of our builds. Put on one zero, their energies agreed within 0.13 meV per atom in nine of ten, but about one magnetic run in fifty ended in another state."}, "structure": {"cell": {"a": 7.34, "c": 12.795}, "sites": [["Sc", "4c", 0, 0, 0], ["Sc", "16l", 0.1573, 0.6573, 0.1415], ["In", "4a", 0, 0, 0.25], ["Ge", "8h", 0.3544, 0.8544, 0]], "relaxed_in": "r²SCAN", "starting_structure": "a guess, made by putting other elements into a known structure and scaling its cell"}, "values": {"magnetic_order": "none", "kind_of_order_is_decided_in_this_method": true, "net_moment_μB_per_formula_unit": 0.0}, "ground_state": {"method": "r²SCAN", "program": "dft", "energy_above_hull_meV_per_atom": 43}, "notes_on_the_results": {"notes": ["No lower state came from starting with parallel or opposed spins."]}}